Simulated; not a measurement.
{"formula": "CeRhIrGe2", "space_group": "P4/nmm", "property": "plasma frequency and Fermi velocity", "method": {"name": "r²SCAN", "program": "The DFT code and BoltzTraP2 26.3.1", "known_error": "In our tests on 28 metals, its plasma frequencies missed the measured ones by 13% in the median and were mostly too high, most of all in the magnets Fe and FeSn, at 1.7 and 2.6 times the measured."}, "notes": ["BoltzTraP2 interpolated the bands from 3344 irreducible k-points. The sums over the Fermi surface are at 300 K, without spin–orbit coupling, averaged over magnetic domains. The plasma frequency is Drude's, unscreened. All electrons are taken to have one mean free path λ, which isn't calculated. Correlations that make electrons heavier are left out.", "These are the figures of the magnetic order that is given, and can change much with that order.", "Where Ce's 4f states lie at the Fermi level, their correlation can make the real velocity and plasma frequency far lower.", "The remaining notes are on the crystal's structure and ground state.", "r²SCAN leaves the 4f electron of trivalent Ce at the Fermi level, which can make an insulator a metal. A partly filled 4f shell has several states in r²SCAN, and a calculation can end in one that is up to 0.1 eV per atom above the lowest.", "r²SCAN can give a metal moments that are too large, or that the real one lacks, and can choose the wrong order."], "caution": "The crystal's structure or ground state is in some doubt; see the notes after the results.", "structure": {"origin_choice": 2, "cell": {"a": 4.273, "c": 10.004}, "sites": [["Ce", "2c", 0.25, 0.25, 0.2573], ["Rh", "2a", 0.75, 0.25, 0], ["Ir", "2c", 0.25, 0.25, 0.6283], ["Ge", "2b", 0.75, 0.25, 0.5], ["Ge", "2c", 0.25, 0.25, 0.8718]], "relaxed_in": "r²SCAN", "starting_structure": "a guess, made by putting other elements into another crystal's structure, and relaxing or resizing it with learned potentials"}, "values": {"plasma_frequency_eV": 2.9, "rms_fermi_velocity_1e5_m_per_s": 3.05, "resistivity_times_mean_free_path_1e-16_ohm_m2": 19.6, "lowest_plasma_frequency_eV": 1.6, "highest_plasma_frequency_eV": 3.36, "resistivity_times_mean_free_path_along_best_axis_1e-16_ohm_m2": 14.7, "resistivity_times_mean_free_path_along_worst_axis_1e-16_ohm_m2": 58.9}, "ground_state": {"method": "r²SCAN", "program": "dft", "energy_above_hull_meV_per_atom": 0, "magnetic_order": "antiferromagnetic", "kind_of_order_is_decided_in_this_method": false}, "notes_on_the_results": {"notes": ["The plasma frequency is 3.36 eV in the ab plane and 1.60 along c, with a root mean square of 2.90. On their own k-mesh, these sums have 0.63 states per eV and atom at the Fermi level.", "The resistivity times λ is 14.7 × 10⁻¹⁶ Ω m² in the ab plane and 58.9 along c, with a harmonic mean of 19.6.", "The remaining notes are on the crystal's structure and ground state.", "The magnetic order is undecided, since the lowest states are too close to rank with confidence."]}, "run_times": {"this_property": ["r²SCAN single point with band energies, 21 runs (20 atoms, 256 k-points, spin-polarised): from 54 s (bands at 219 k-points) to 4.2 min (bands at 320 k-points) on 16 vCPUs, summing to 36 min.", "BoltzTraP2, band interpolation and Boltzmann transport, 4 runs (20 atoms, 28 bands): from 4 s (59 irreducible k-points) to 16 s (1,150 irreducible k-points) on 4 vCPUs (AMD EPYC), summing to 28 s.", "BoltzTraP2, band interpolation and Boltzmann transport (20 atoms, 28 bands, 3,344 irreducible k-points): 33 s on 32 vCPUs (AMD EPYC).", "Together these used 10 vCPU-hours."]}}